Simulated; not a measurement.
{"formula": "NaEu3Ti4O12", "space_group": "Pm", "property": "plasma frequency and Fermi velocity", "method": {"name": "r²SCAN", "program": "The DFT code and BoltzTraP2 26.3.1", "known_error": "In our tests on 28 metals, its plasma frequencies missed the measured ones by 13% in the median and were mostly too high, most of all in the magnets Fe and FeSn, at 1.7 and 2.6 times the measured."}, "notes": ["BoltzTraP2 interpolated the bands from 658 irreducible k-points. The sums over the Fermi surface are at 300 K, without spin–orbit coupling. The plasma frequency is Drude's, unscreened. All electrons are taken to have one mean free path λ, which isn't calculated. Correlations that make electrons heavier are left out.", "r²SCAN puts europium's filled 4f states too high, so the real crystal may be a semiconductor, with no Fermi surface.", "These are the figures of the magnetic order that is given, and can change much with that order.", "The remaining notes are on the crystal's structure and ground state.", "r²SCAN can make the volume of a compound of divalent Eu 5% too small.", "r²SCAN can choose the wrong magnetic order in a metal."], "caution": "Some of these results are doubtful; see the notes after them.", "structure": {"cell": {"a": 5.457, "b": 7.735, "c": 5.477, "beta": 90.12}, "sites": [["Na", "1a", -0.0064, 0, 0.0127], ["Eu", "1a", 0.4921, 0, 0.5004], ["Eu", "1b", 0.5006, 0.5, 0.548], ["Eu", "1b", 0.9912, 0.5, 0.0521], ["Ti", "2c", 0.4897, 0.2442, 0.0261], ["Ti", "2c", 0.9943, 0.2466, 0.5313], ["O", "1a", 0.5585, 0, 0.0151], ["O", "1a", 0.9437, 0, 0.5383], ["O", "1b", 0.0577, 0.5, 0.5006], ["O", "1b", 0.44, 0.5, 0.0166], ["O", "2c", 0.2235, 0.218, 0.2377], ["O", "2c", 0.288, 0.2304, 0.729], ["O", "2c", 0.7197, 0.2787, 0.298], ["O", "2c", 0.7782, 0.2901, 0.7923]], "relaxed_in": "r²SCAN", "starting_structure": "a guess, made by putting other elements into another crystal's structure, and relaxing or resizing it with learned potentials"}, "values": {"plasma_frequency_eV": 0.39, "rms_fermi_velocity_1e5_m_per_s": 0.26, "resistivity_times_mean_free_path_1e-16_ohm_m2": 93.5, "lowest_plasma_frequency_eV": 0.2, "highest_plasma_frequency_eV": 0.55, "resistivity_times_mean_free_path_along_best_axis_1e-16_ohm_m2": 47.8, "resistivity_times_mean_free_path_along_worst_axis_1e-16_ohm_m2": 366, "spin_polarisation_of_current_percent": 98}, "ground_state": {"method": "r²SCAN", "program": "dft", "energy_above_hull_meV_per_atom": 0, "magnetic_order": "ferromagnetic", "kind_of_order_is_decided_in_this_method": false}, "notes_on_the_results": {"notes": ["The plasma frequency is 0.55 eV at 3° from a, 0.33 at 3° from the normal to the ab plane and 0.20 along b, with a root mean square of 0.39.", "The resistivity times λ is 47.8 × 10⁻¹⁶ Ω m² at 3° from a, 119 at 3° from the normal to the ab plane and 366 along b, with a harmonic mean of 93.5.", "The mean plasma frequency is 0.39 eV for the majority spin and 0.04 eV for the minority spin, which add in squares. In these sums the two spins have 0.98 and 0.00 states per eV and atom. With one relaxation time, the current's spin polarisation is 98%, in favour of the majority spin.", "A plasma frequency under 0.2 eV may be mostly the k-mesh's noise.", "The remaining notes are on the crystal's structure and ground state.", "The magnetic order is undecided, since the lowest states are too close to rank with confidence.", "r²SCAN puts europium's filled 4f states too high, which often closes a gap, and then makes its magnetic order unreliable. In that functional the crystal's electrons nearly fill whole bands, so the real one may well be a semiconductor."]}, "run_times": {"this_property": ["r²SCAN single point with band energies, 6 runs (20 atoms, 420 k-points, spin-polarised): from 97 s to 4.7 min (both of those: bands at 320 k-points) on 16 vCPUs, summing to 15 min.", "BoltzTraP2, band interpolation and Boltzmann transport, 3 runs (20 atoms, 20 bands): from 5 s (96 irreducible k-points) to 6 s (658 irreducible k-points) on 4 vCPUs (AMD EPYC), summing to 16 s.", "Together these used 4.1 vCPU-hours."]}}